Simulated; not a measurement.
{"title": "Pb (adatom) + Si (top layer) → Pb (top layer) + Si (adatom), on Si(001)-2×1, strained by −1.5% in its plane", "sort": "incorporation of an adatom", "process": "epitaxy on Si from the vapour, or its doping, pretreatment or contamination", "equation": "Pb (adatom) + Si (top layer) → Pb (top layer) + Si (adatom)", "surface": "Si(001)-2×1, strained by −1.5% in its plane: rows of dimers, eight to a cell. It is clean.", "series": [{"series": "incorporation of an adatom, as the strain changes (dopant: Pb; crystal: Si; face: (001)-2×1; cover: none)", "what_changes": "the strain", "here": "strained by −1.5% in its plane"}, {"series": "incorporation of an adatom, as the dopant changes (crystal: Si; face: (001)-2×1; cover: none; strain: strained by −1.5% in its plane)", "what_changes": "the dopant", "here": "Pb"}], "method": {"slab": "The slab has 7 atomic layers, and was built, before its strain, at the bulk's r²SCAN+rVV10 lattice constants. Its lowest two layers are held, as is the underside's ending of H. The top's reconstruction and cover were chosen, and weren't tested against others. For this record DFT relaxed all but the 64 held atoms of the slab's 145 (PbSi₁₁₂H₃₂), in a periodic cell of 15.14 by 15.14 Å at 90° (2.29 nm²) that is 25 Å high.", "dft": "Plane-wave PAW DFT in our DFT code, with a cutoff of 510 eV (around which the plane waves fade out), the single k-point (0.25, 0.25), Gaussian smearing of 0.02 eV and a dipole correction. Structures were converged on r²SCAN+rVV10's own forces, to 0.03 eV/Å unless a doubt says otherwise, by our optimiser, in which a learned potential only chooses the next point. Each energy is then a single point with a search for lower electronic states, magnetic ones included. The values in HSE06-D3(BJ), rev-vdW-DF2 and RPBE are such single points on r²SCAN+rVV10's structures, and not those methods' own minima or saddles. RPBE has no dispersion term, so can put a state that dispersion binds, as it does a large adsorbed molecule, far too high.", "search": "Where a state's sites or forms were searched, that was done with the potential PET-MAD (PET-MAD-S 1.6, learned from r²SCAN without spin), with D3(BJ) added. DFT relaxed the lowest few, and its lowest is given, passing over any that were seen to have split or swapped atoms. A lower form may exist."}, "known_errors": ["This sort of energy hasn't been checked against measurements.", "On our structures, mostly of non-metals, VASP's single points repeated 133 of r²SCAN+rVV10's barriers to 0.008 eV on average (1% of their mean size), and 159 reaction energies to 0.012 eV (1%). A finer k-mesh moved such values by under 0.01 eV on average (under 1%), and by 0.17 eV at most.", "Energies are electronic ones, extrapolated to no smearing, with no zero-point, thermal or entropy terms and no spin–orbit coupling. They hold for this slab and coverage, and the slab's size wasn't varied for this case."], "values": [{"quantity": "incorporation energy", "definition": "The change in energy as an adatom of Pb and one Si atom of the top layer swap roles, which is negative where that is favoured. Each adatom is in the lowest place that was found near the site, other than those in which it enters the lattice, which can be lower. No path between the two was calculated.", "eV": {"r²SCAN+rVV10": 0.37, "HSE06-D3(BJ)": 0.41, "rev-vdW-DF2": 0.38, "RPBE": 0.43}, "agreement": "The slab's 3 methods with dispersion agree on the sign, and span 0.04 eV, or 11% of r²SCAN+rVV10's value. RPBE, without dispersion, has the same sign as r²SCAN+rVV10."}], "notes": ["HSE06-D3(BJ)'s values are less sure, since the program warned of the state “Pb as an adatom” and the state “Pb in the top layer, and the Si atom that it displaced as an adatom nearby” (dispersion reference change)."], "states": {"about": "All of these are r²SCAN+rVV10's, unless a key names another method. An atom's number is its place in the cell, and a bonded neighbour is any atom within about 1.3 times the sum of the covalent radii, which at a saddle can be a mere contact. Bader's charges are left out where their basins were doubtful, and on a slab with covalent bonds between like atoms, where their signs can mislead. Löwdin's are on another scale, and are too positive by the electrons that their orbitals miss, as their mean shows. A slab's gap and edges are those of the whole thin slab at its k-points, surface states and underside included, so they aren't the material's own. Those points omit Γ, so they can overstate even the slab's gap, and serve only to compare states. The dipole is the whole cell's, and is positive where its positive end is on top.", "each": [{"state": "Pb as an adatom", "formula": "PbSi₁₁₂H₃₂", "forms_relaxed_by_dft": 7, "bonded_neighbours_Å": {"Pb145": "Si6 2.73, Si10 2.84, Si22 2.94", "Si11": "Si27 2.31, Si23 2.32, Si12 2.34"}, "loewdin_charges_e": {"Pb145": 0.33, "Si11": 0.24, "mean of all atoms": 0.04}, "gap_eV": {"r²SCAN+rVV10": 0.61, "HSE06-D3(BJ)": 0.95}, "band_edges_from_the_vacuum_eV": {"r²SCAN+rVV10": {"highest_filled": -5.05, "lowest_empty": -4.44}, "HSE06-D3(BJ)": {"highest_filled": -5.18, "lowest_empty": -4.23}}, "dipole_e_Å": -0.02, "positions_Å": "Si6 3.00 3.86 15.11; Si10 3.16 7.49 15.19; Si11 8.54 7.58 14.62; Si12 10.76 7.56 15.38; Si22 3.66 5.68 13.70; Si23 7.65 5.58 13.85; Si27 7.68 9.59 13.89; Pb145 4.76 5.49 16.42"}, {"state": "Pb in the top layer, and the Si atom that it displaced as an adatom nearby", "formula": "PbSi₁₁₂H₃₂", "forms_relaxed_by_dft": 8, "bonded_neighbours_Å": {"Si145": "Si12 2.36, Si8 2.39, Si24 2.42", "Pb11": "Si23 2.75, Si27 2.75, Si12 2.78"}, "loewdin_charges_e": {"Si145": 0.03, "Pb11": 0.07, "mean of all atoms": 0.04}, "gap_eV": {"r²SCAN+rVV10": 0.58, "HSE06-D3(BJ)": 0.95}, "band_edges_from_the_vacuum_eV": {"r²SCAN+rVV10": {"highest_filled": -5.08, "lowest_empty": -4.5}, "HSE06-D3(BJ)": {"highest_filled": -5.24, "lowest_empty": -4.28}}, "dipole_e_Å": -0.12, "positions_Å": "Si8 10.69 3.91 15.16; Pb11 8.00 7.52 15.89; Si12 10.69 7.40 15.18; Si23 7.56 5.77 13.83; Si24 11.32 5.66 13.63; Si27 7.64 9.38 13.89; Si145 12.11 5.67 15.92"}]}, "run_times": ["relaxations with the learned potential PET-MAD and D3(BJ), 2 runs (145 atoms): 374 to 863 s each on 8 vCPUs (AMD EPYC).", "r²SCAN+rVV10 relaxation in our DFT code, with the learned potential PET-MAD choosing the steps, 15 runs (145 atoms): 84 to 306 s each on 16 vCPUs (AMD EPYC, Intel Xeon).", "r²SCAN+rVV10 single point in our DFT code, with a search for lower electronic states, 15 runs (145 atoms): 159 to 273 s each on 16 vCPUs (AMD EPYC, Intel Xeon).", "rev-vdW-DF2 single point in our DFT code, with a search for lower electronic states, 2 runs (145 atoms): 109 to 112 s each on 16 vCPUs (AMD EPYC).", "RPBE single point in our DFT code, with a search for lower electronic states, 2 runs (145 atoms): 69 to 82 s each on 16 vCPUs (AMD EPYC).", "HSE06-D3(BJ) single point in our DFT code, with a search for lower electronic states, 2 runs (145 atoms): 18 to 22 s each on one H200."]}